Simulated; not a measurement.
{"material": "P4₂/mnm MgF₂(100) on Pnma TlF₃(010)", "family": "junctions of semiconductors and insulators", "design": {"substrate": "TlF3", "film": "MgF2", "fit": 1}, "method": "One abrupt interface between two stoichiometric slabs in vacuum, at 0 K, with the film strained to the substrate. Each crystal was relaxed beforehand in r²SCAN+rVV10 in VASP. The learned potential PET-MAD ranked its faces and endings, and with D3 chose the arrangement, and but for a ferromagnet set the film's thinning and inner displacements and each slab's far face, which DFT holds as they are. r²SCAN+rVV10 in our DFT code (PAW, 480 eV, dipole correction) relaxed up to 6 Å on each side of the interface, and the same atoms of each slab alone, for up to three pairs of endings. The values are those of the pair with the highest work of separation less what its two cuts cost in the potential. Band edges are those of the unstrained bulk crystals in HSE06, plus any spin–orbit shift from r²SCAN in VASP, lined up by the atoms' potentials in each slab's middle, and followed to the interface along any field there.", "check_against_measurements": {"summary": "The valence offsets were compared with published measurements on 103 pairs, whatever face was measured, and the conduction offsets on 40, many of them derived from measured gaps. They were 0.91 and 0.93 eV off (root mean square). Half of the valence offsets were within 0.38 eV, but 19 missed by over 1 eV, and the worst by 3.9 eV. Sorted afterwards, those with a face that is said to be made neutral by a partly filled plane, or with a warning of a field, did no better than predicting no change, and those with a gap of over 6 eV were about 1.2 eV off. The work and the dipole are unchecked. About a fifth of the library was added after this comparison: most of its magnets, ordered alloys and semimetals, every crystal of over 24 atoms, and those with Pr, Nd or a noble gas.", "properties": {"valence offset": {"bar": "missed, with a mean error in a change of 0.92 eV, against a bar of 0.35 and 1.76 for predicting no change", "least_change_taken_as_resolved": "0.95 eV"}, "conduction offset": {"bar": "missed, with a mean error in a change of 0.70 eV, against a bar of 0.35 and 1.42 for predicting no change", "least_change_taken_as_resolved": "0.95 eV"}}}, "warnings": ["Nothing tests whether the two crystals would react, or whether this interface could be grown. Other faces, endings or oxygen contents can give very different values."], "substrate": {"formula": "TlF3", "space_group": "Pnma", "lattice_lengths_A": [5.979, 6.957, 4.694], "face": "(010)", "cells_in_the_ending": 1, "outer_planes_before_relaxing": "F₂, Tl₂F₂ at 1.3 Å, F₂ at 2.6 Å", "hse06_gap_eV": 3.24, "spin_orbit_coupling_included": true, "bare_ionisation_energy_eV": 11.11, "bare_electron_affinity_eV": 7.87}, "film": {"formula": "MgF2", "space_group": "P4_2/mnm", "lattice_lengths_A": [4.586, 4.586, 3.027], "face": "(100)", "cells_in_the_ending": 1, "outer_planes_before_relaxing": "F, Mg at 0.9 Å, F at 1.8 Å, F at 2.3 Å", "hse06_gap_eV": 9.63, "spin_orbit_coupling_included": false, "bare_ionisation_energy_eV": 11.79, "bare_electron_affinity_eV": 2.15}, "fit": "2 cells of MgF₂(100) on 1 of TlF₃(010), with [010] along [001], in 28.1 Å² and 96 atoms; the film is strained by +2.4% and −1.2% in the plane and −0.8% along its normal", "values": {"valence_offset_eV": -0.27, "conduction_offset_eV": 6.12, "work_of_separation_J_per_m2": 1.18, "shortest_distance_across_A": 2.0, "interface_dipole_eV": 0.4, "alignment": "straddling (type I), with the lower conduction edge in TlF₃ and the higher valence edge in TlF₃"}, "standard_errors": {}, "definitions": {"valence_offset_eV": "The film's valence edge less the substrate's.", "conduction_offset_eV": "The film's conduction edge less the substrate's.", "work_of_separation_J_per_m2": "The energy to part the interface into two relaxed slabs, with the film still strained.", "shortest_distance_across_A": "The shortest distance between an atom of the substrate and one of the film.", "interface_dipole_eV": "How far joining raises the film's levels against the substrate's, from where a common vacuum level puts them."}, "search": ["the learned potential PET-MAD, with D3's dispersion, relaxed 32 placings, and has a work of separation of 1.24 J/m² for this one", "TlF₃ ends, before relaxing and in one cell of its face, in F₂, Tl₂F₂ at 1.3 Å, F₂ at 2.6 Å", "MgF₂ ends, before relaxing and in one cell of its face, in F, Mg at 0.9 Å, F at 1.8 Å, F at 2.3 Å"], "other_endings": [], "bonding": "shortest distance across 2.00 Å (Mg–F, the film's atom first); contacts within 1.17 times their covalent radii and 0.7 Å of both atoms' shortest: Mg–F 7.1 per nm² at 2.00–2.06 Å, F–Tl 3.6 per nm² at 2.35 Å", "structure": {"cell_A": [[4.694, 0.0, 0.0], [0.0, 5.979, 0.0], [0.0, 0.0, 51.84]], "symbols": "F F Tl Tl F F F F F F Tl Tl F F F F F F Tl Tl F F F F F F Tl Tl F F F F F F Tl Tl F F F F F F Tl Tl F F F F F Mg F F Mg F F Mg F F Mg F F Mg F F Mg F F Mg F F Mg F F Mg F F Mg F F Mg F F Mg F F Mg F F Mg F F Mg F F Mg F", "substrate_atoms": 48, "positions_from_the_learned_potential_A": [[3.19, 3.96, 6.59], [3.86, 0.97, 6.59], [4.43, 5.23, 7.86], [2.62, 2.24, 7.86], [0.7, 3.24, 7.71], [1.65, 0.25, 7.71], [3.94, 0.98, 9.19], [3.1, 3.98, 9.19], [0.74, 5.02, 10.06], [1.61, 2.03, 10.06], [0.2, 0.77, 11.36], [2.15, 3.76, 11.36], [4.12, 2.79, 11.37], [2.92, 5.77, 11.37], [1.64, 2.0, 12.63], [0.71, 4.99, 12.63], [3.06, 3.98, 13.55], [3.99, 0.99, 13.55], [4.5, 5.2, 14.83], [2.55, 2.21, 14.83], [0.57, 3.17, 14.83], [1.78, 0.18, 14.83], [3.99, 0.99, 16.11], [3.06, 3.98, 16.11], [0.71, 4.99, 17.03], [1.64, 2.0, 17.03], [0.2, 0.78, 18.31], [2.15, 3.77, 18.31], [4.13, 2.81, 18.31], [2.91, 5.8, 18.31], [1.64, 2.0, 19.59], [0.71, 4.99, 19.59], [3.06, 3.98, 20.51], [3.99, 0.99, 20.51], [4.5, 5.19, 21.77], [2.56, 2.22, 21.77], [0.58, 3.18, 21.85], [1.76, 0.22, 21.86], [4.02, 0.98, 23.04], [3.04, 3.97, 23.04], [0.7, 4.95, 24.1], [1.7, 2.01, 24.14], [0.19, 0.82, 25.2], [2.17, 3.81, 25.38], [4.07, 2.81, 25.17], [2.97, 5.77, 25.16], [1.26, 2.36, 26.79], [0.97, 5.31, 26.71], [1.49, 5.46, 45.25], [2.08, 0.98, 44.25], [3.16, 5.47, 43.4], [0.75, 0.98, 42.83], [4.49, 5.46, 41.94], [3.54, 0.98, 41.05], [1.2, 5.47, 40.56], [2.14, 0.98, 39.65], [3.07, 5.46, 38.75], [0.72, 0.98, 38.27], [4.49, 5.47, 37.38], [3.56, 0.98, 36.48], [1.21, 5.47, 36.0], [2.14, 0.98, 35.1], [3.07, 5.46, 34.2], [0.72, 0.98, 33.72], [4.49, 5.47, 32.82], [3.54, 0.98, 31.96], [1.21, 5.46, 31.46], [2.13, 0.99, 30.53], [3.08, 5.48, 29.68], [0.73, 0.97, 29.17], [4.44, 5.46, 28.27], [3.73, 1.0, 27.28], [1.49, 2.47, 45.25], [2.08, 3.97, 44.25], [3.16, 2.48, 43.4], [0.75, 3.97, 42.83], [4.49, 2.48, 41.94], [3.54, 3.97, 41.05], [1.2, 2.48, 40.56], [2.14, 3.97, 39.65], [3.07, 2.47, 38.75], [0.72, 3.97, 38.27], [4.49, 2.48, 37.38], [3.56, 3.97, 36.48], [1.21, 2.48, 36.0], [2.14, 3.97, 35.1], [3.07, 2.47, 34.2], [0.72, 3.97, 33.72], [4.49, 2.48, 32.82], [3.54, 3.97, 31.95], [1.21, 2.48, 31.46], [2.15, 3.97, 30.52], [3.1, 2.46, 29.66], [0.73, 3.97, 29.16], [4.5, 2.5, 28.22], [3.44, 3.97, 27.44]], "relaxed_positions_A": [[3.19, 3.96, 6.59], [3.86, 0.97, 6.59], [4.43, 5.23, 7.86], [2.62, 2.24, 7.86], [0.7, 3.24, 7.71], [1.65, 0.25, 7.71], [3.94, 0.98, 9.19], [3.1, 3.98, 9.19], [0.74, 5.02, 10.06], [1.61, 2.03, 10.06], [0.2, 0.77, 11.36], [2.15, 3.76, 11.36], [4.12, 2.79, 11.37], [2.92, 5.77, 11.37], [1.64, 2.0, 12.63], [0.71, 4.99, 12.63], [3.06, 3.98, 13.55], [3.99, 0.99, 13.55], [4.5, 5.2, 14.83], [2.55, 2.21, 14.83], [0.57, 3.17, 14.83], [1.78, 0.18, 14.83], [3.99, 0.99, 16.11], [3.06, 3.98, 16.11], [0.71, 4.99, 17.03], [1.64, 2.0, 17.03], [0.2, 0.78, 18.31], [2.15, 3.77, 18.31], [4.13, 2.81, 18.31], [2.91, 5.8, 18.31], [1.64, 2.0, 19.59], [0.71, 4.99, 19.59], [3.06, 3.98, 20.51], [3.99, 0.99, 20.51], [4.5, 5.19, 21.79], [2.56, 2.23, 21.8], [0.58, 3.18, 21.82], [1.76, 0.22, 21.84], [4.03, 1.01, 23.03], [3.04, 4.0, 23.03], [0.71, 4.97, 24.07], [1.69, 2.04, 24.11], [0.2, 0.84, 25.21], [2.17, 3.83, 25.4], [4.06, 2.83, 25.13], [2.97, 5.79, 25.12], [1.24, 2.35, 26.76], [0.96, 5.3, 26.69], [1.48, 5.45, 45.26], [2.07, 0.97, 44.26], [3.15, 5.46, 43.41], [0.73, 0.97, 42.84], [4.47, 5.46, 41.95], [3.53, 0.97, 41.05], [1.19, 5.46, 40.56], [2.13, 0.97, 39.66], [3.06, 5.45, 38.76], [0.71, 0.97, 38.28], [4.47, 5.46, 37.38], [3.54, 0.98, 36.48], [1.19, 5.46, 36.0], [2.13, 0.97, 35.1], [3.06, 5.45, 34.21], [0.71, 0.97, 33.73], [4.47, 5.46, 32.83], [3.54, 0.97, 31.92], [1.2, 5.45, 31.44], [2.12, 0.98, 30.54], [3.05, 5.47, 29.64], [0.72, 0.96, 29.15], [4.43, 5.45, 28.27], [3.74, 0.99, 27.25], [1.48, 2.47, 45.26], [2.07, 3.96, 44.26], [3.15, 2.47, 43.41], [0.73, 3.96, 42.84], [4.47, 2.47, 41.95], [3.53, 3.96, 41.05], [1.19, 2.47, 40.56], [2.13, 3.96, 39.66], [3.06, 2.47, 38.76], [0.71, 3.96, 38.28], [4.47, 2.47, 37.38], [3.54, 3.96, 36.48], [1.19, 2.47, 36.0], [2.13, 3.96, 35.1], [3.06, 2.47, 34.21], [0.71, 3.96, 33.73], [4.47, 2.47, 32.83], [3.55, 3.96, 31.91], [1.2, 2.47, 31.44], [2.13, 3.96, 30.53], [3.07, 2.45, 29.63], [0.72, 3.96, 29.13], [4.49, 2.48, 28.23], [3.45, 3.96, 27.39]], "largest_force_eV_per_A": 0.042}, "run_times": ["structure search with the learned potential PET-MAD and D3 (96 atoms): 213 s on 16 vCPUs (AMD EPYC).", "r²SCAN+rVV10 potentials and edges of a bulk crystal in our DFT code, 2 runs (6 to 16 atoms): 3 to 5 s each on 16 vCPUs (AMD EPYC).", "HSE06 band edges of a bulk crystal in our DFT code, 2 runs (6 to 16 atoms): 5 to 10 s each on 16 vCPUs (AMD EPYC, Intel Xeon).", "r²SCAN+rVV10 relaxation of a slab in our DFT code, 3 runs (48 to 96 atoms): 32 to 463 s each on 16 vCPUs (AMD EPYC, Intel Xeon).", "r²SCAN+rVV10 single point of a slab in our DFT code, 3 runs (48 to 96 atoms): 18 to 67 s each on 16 vCPUs (AMD EPYC)."]}